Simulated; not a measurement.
{"material": "I4/mmm Ba₂ZrO₄(001) on Pnma Nd₂S₃(101)", "family": "junctions of semiconductors and insulators", "design": {"substrate": "Nd2S3", "film": "Ba2ZrO4", "fit": 1}, "method": "One abrupt interface between two stoichiometric slabs in vacuum, at 0 K, with the film strained to the substrate. Indices are on the axes of each space group's standard setting. Each crystal was relaxed beforehand in r²SCAN+rVV10 in VASP. The learned potential PET-MAD ranked its faces and endings, and with D3 chose the arrangement, and but for magnetic metals and some other magnets set the film's thinning and inner displacements and each slab's far face, which DFT holds as they are. r²SCAN+rVV10 in our DFT code (PAW, 480 eV, dipole correction) relaxed up to 6 Å on each side of the interface, and the same atoms of each slab alone, for up to three pairs of endings. The values are those of the pair with the highest work of separation less the cost of its two cuts, which is the potential's less what the bare slabs gain in DFT. Band edges are those of the unstrained bulk crystals in HSE06, plus any spin–orbit shift from r²SCAN in VASP, lined up by the atoms' potentials in each slab's middle, and followed to the interface along any field there.", "check_against_measurements": {"summary": "The valence offsets were compared with published measurements on 103 pairs, whatever face was measured, and the conduction offsets on 40, many of them derived from measured gaps. They were 0.91 and 0.93 eV off (root mean square). Half of the valence offsets were within 0.38 eV, but 19 missed by over 1 eV, and the worst by 3.9 eV. Sorted afterwards, those with a face that is said to be made neutral by a partly filled plane, or with a warning of a field, did no better than predicting no change, and those with a gap of over 6 eV were about 1.2 eV off. The work and the dipole are unchecked. About a fifth of the library was added after this comparison: most of its magnets, ordered alloys and semimetals, every crystal of over 24 atoms, and those with Pr, Nd or a noble gas.", "properties": {"valence offset": {"bar": "missed, with a mean error in a change of 0.92 eV, against a bar of 0.35 and 1.76 for predicting no change", "least_change_taken_as_resolved": "0.95 eV"}, "conduction offset": {"bar": "missed, with a mean error in a change of 0.70 eV, against a bar of 0.35 and 1.42 for predicting no change", "least_change_taken_as_resolved": "0.95 eV"}}}, "known_limit": "Our DFT code often warns that a k-mesh, which is shifted off Γ, lacks the crystal's symmetry. For 107 bulk crystals with that warning, the HSE06 gaps were within 0.1 eV of VASP's. Its effect on the slabs is untested.", "warnings": ["The 4f electrons of Nd are held in the core, as for a trivalent atom, by pslibrary's PAW files with an added f projector that was set by agreement with VASP.", "In real Nd₂S₃, 4f levels can lie inside this gap, which may then be narrower, and neither code has them.", "Nothing tests how far the two crystals would react in time, or whether this interface could be grown. Other faces, endings or oxygen contents can give very different values."], "substrate": {"formula": "Nd2S3", "space_group": "Pnma", "lattice_lengths_A": [7.478, 4.044, 15.62], "face": "(101)", "cells_in_the_ending": 1, "outer_planes_before_relaxing": "Nd, S₂ at 0.8 Å, NdS at 1.8 Å, Nd₂ at 2.6 Å", "on_the_relaxed_bare_face": "each element's outermost atom lies at a depth of 0.0 Å for Nd and 0.2 Å for S", "hse06_gap_eV": 1.43, "r2scan_rvv10_gap_without_spin_orbit_coupling_eV": 1.03, "spin_orbit_coupling_included": true, "bare_ionisation_energy_eV": 5.17, "bare_electron_affinity_eV": 3.74}, "film": {"formula": "Ba2ZrO4", "space_group": "I4/mmm", "lattice_lengths_A": [4.182, 4.182, 13.431], "face": "(001)", "cells_in_the_ending": 1, "outer_planes_before_relaxing": "BaO, ZrO₂ at 2.1 Å", "on_the_relaxed_bare_face": "each element's outermost atom lies at a depth of 0.0 Å for O, 0.1 Å for Ba and 2.1 Å for Zr", "note": "The lattice lengths are the unstrained crystal's, and the bare levels the strained film's.", "hse06_gap_eV": 4.61, "r2scan_rvv10_gap_without_spin_orbit_coupling_eV": 3.61, "spin_orbit_coupling_included": true, "bare_ionisation_energy_eV": 4.67, "bare_electron_affinity_eV": 0.06}, "fit": "4 cells of Ba₂ZrO₄(001) on 1 of Nd₂S₃(101), with [010] along [010], in 70.0 Å² and 164 atoms; the film is strained by +3.5% and −3.3% in the plane and +0.2% along its normal", "values": {"valence_offset_eV": -1.07, "conduction_offset_eV": 2.11, "work_of_separation_J_per_m2": 0.89, "shortest_distance_across_A": 2.19, "interface_dipole_eV": -1.57, "alignment": "straddling (type I), with the lower conduction edge in Nd₂S₃ and the higher valence edge in Nd₂S₃"}, "standard_errors": {}, "definitions": {"valence_offset_eV": "The film's valence edge less the substrate's.", "conduction_offset_eV": "The film's conduction edge less the substrate's.", "work_of_separation_J_per_m2": "The energy to part the interface into two relaxed slabs, with the film still strained.", "shortest_distance_across_A": "The shortest distance between an atom of the substrate and one of the film.", "interface_dipole_eV": "How far joining raises the film's levels against the substrate's, from where a common vacuum level puts them."}, "search": ["the learned potential PET-MAD, with D3's dispersion, relaxed 32 placings, and has a work of separation of 0.86 J/m² for this one", "Nd₂S₃ ends, before relaxing and in one cell of its face, in Nd, S₂ at 0.8 Å, NdS at 1.8 Å, Nd₂ at 2.6 Å", "Ba₂ZrO₄ ends, before relaxing and in one cell of its face, in BaO, ZrO₂ at 2.1 Å", "the potential has no spin, and was given La in place of Nd"], "other_endings": [], "bonding": "shortest distance across 2.19 Å (O–Nd, the film's atom first); contacts within 1.17 times their covalent radii and 0.7 Å of both atoms' shortest: O–Nd 1.4 per nm² at 2.19 Å, Ba–S 4.3 per nm² at 3.10–3.45 Å", "structure": {"cell_A": [[4.044, 0.0, 0.0], [0.0, 17.318, 0.0], [0.0, 0.0, 60.48]], "symbols": "Nd S S S Nd Nd Nd S S S S S S Nd Nd Nd S S Nd S S Nd S S Nd Nd Nd S S S S S S Nd Nd Nd S S Nd S S Nd S S Nd Nd Nd S S S S S S Nd Nd Nd S S Nd S S Nd S S Nd Nd Nd S S S S S S Nd Nd Nd S S S Nd O Ba Zr O O Ba O O Ba Zr O O Ba O O Ba Zr O O Ba O O Ba Zr O O Ba O O Ba Zr O O Ba O O Ba Zr O O Ba O O Ba Zr O O Ba O O Ba Zr O O Ba O O Ba Zr O O Ba O O Ba Zr O O Ba O O Ba Zr O O Ba O O Ba Zr O O Ba O", "substrate_atoms": 80, "positions_from_the_learned_potential_A": [[1.01, 9.82, 6.61], [3.03, 11.87, 6.83], [3.03, 7.91, 6.88], [3.03, 4.72, 7.77], [1.01, 2.8, 8.43], [1.01, 12.85, 8.8], [1.01, 6.62, 8.85], [1.01, 15.52, 9.0], [3.04, 1.2, 9.36], [1.01, 9.79, 9.39], [3.03, 12.82, 10.76], [1.01, 4.17, 10.89], [3.04, 7.07, 10.9], [3.04, 15.9, 10.91], [3.03, 9.92, 11.42], [3.04, 2.45, 12.04], [1.01, 0.46, 12.17], [1.01, 14.79, 13.03], [1.01, 6.34, 13.12], [1.01, 11.04, 13.13], [3.03, 8.33, 13.93], [3.03, 13.03, 13.93], [3.03, 4.59, 14.02], [3.03, 1.57, 14.83], [1.01, 16.87, 15.01], [1.01, 9.45, 15.61], [1.01, 3.44, 15.88], [1.01, 12.3, 15.99], [3.03, 15.22, 16.1], [1.01, 6.5, 16.22], [3.03, 9.64, 17.58], [1.01, 0.92, 17.7], [3.03, 3.84, 17.81], [3.03, 12.71, 17.92], [3.03, 6.69, 18.19], [3.03, 16.59, 18.78], [1.01, 14.58, 18.97], [1.01, 11.56, 19.78], [1.01, 3.12, 19.87], [1.01, 7.81, 19.87], [3.03, 5.1, 20.67], [3.03, 9.8, 20.68], [3.03, 1.36, 20.77], [3.03, 15.66, 21.58], [1.01, 13.64, 21.76], [1.01, 6.22, 22.35], [1.01, 0.21, 22.62], [1.01, 9.07, 22.73], [3.03, 11.99, 22.85], [1.01, 3.27, 22.97], [3.03, 6.41, 24.32], [1.01, 15.01, 24.44], [3.03, 0.61, 24.56], [3.03, 9.48, 24.67], [3.03, 3.46, 24.93], [3.03, 13.36, 25.53], [1.01, 11.35, 25.71], [1.01, 8.33, 26.52], [1.01, 17.2, 26.61], [1.01, 4.58, 26.62], [3.03, 1.87, 27.42], [3.03, 6.57, 27.42], [3.03, 15.45, 27.51], [3.03, 12.45, 28.42], [1.01, 10.46, 28.54], [1.01, 3.04, 29.09], [1.01, 14.34, 29.65], [1.01, 5.92, 29.65], [3.03, 8.81, 29.8], [1.01, 0.06, 29.65], [3.03, 3.13, 31.03], [1.01, 11.82, 31.28], [3.03, 14.72, 31.63], [3.03, 6.35, 31.69], [3.03, 0.1, 31.55], [3.03, 10.27, 32.23], [1.01, 8.38, 33.04], [1.0, 5.0, 33.43], [1.01, 0.97, 33.47], [3.02, 3.01, 33.92], [3.0, 11.34, 53.87], [0.99, 9.17, 53.75], [3.01, 11.34, 51.81], [0.99, 11.32, 51.78], [3.01, 9.17, 51.82], [0.99, 9.17, 49.8], [3.01, 11.35, 49.66], [0.99, 9.17, 47.19], [3.01, 11.34, 47.06], [0.99, 9.17, 45.07], [3.01, 9.17, 45.07], [0.99, 11.34, 45.07], [3.01, 11.34, 43.09], [0.99, 9.17, 42.95], [3.01, 11.36, 40.45], [0.99, 9.29, 40.35], [3.01, 11.33, 38.19], [0.99, 11.36, 38.33], [3.01, 9.2, 38.34], [0.99, 8.94, 36.23], [3.02, 11.4, 36.14], [3.0, 7.01, 53.87], [0.99, 4.84, 53.75], [3.01, 7.01, 51.81], [0.99, 6.99, 51.78], [3.01, 4.84, 51.82], [0.99, 4.84, 49.8], [3.01, 7.02, 49.66], [0.99, 4.84, 47.19], [3.01, 7.01, 47.06], [0.99, 4.84, 45.07], [3.01, 4.84, 45.07], [0.99, 7.01, 45.07], [3.01, 7.01, 43.09], [0.99, 4.84, 42.95], [3.02, 7.04, 40.56], [0.99, 4.88, 40.37], [3.01, 7.08, 38.46], [0.99, 7.03, 38.47], [3.02, 4.86, 38.44], [1.0, 5.07, 36.52], [3.01, 7.05, 36.41], [3.0, 2.68, 53.87], [0.99, 0.51, 53.75], [3.01, 2.68, 51.81], [0.99, 2.66, 51.78], [3.01, 0.51, 51.82], [0.99, 0.51, 49.8], [3.01, 2.69, 49.66], [0.99, 0.51, 47.19], [3.01, 2.68, 47.06], [0.99, 0.51, 45.07], [3.01, 0.51, 45.07], [0.99, 2.68, 45.07], [3.01, 2.68, 43.09], [0.99, 0.51, 42.95], [3.02, 2.67, 40.43], [0.99, 0.44, 40.33], [3.02, 2.69, 38.38], [0.99, 2.69, 38.2], [3.02, 0.54, 38.29], [0.99, 0.32, 36.44], [3.02, 2.89, 36.13], [3.0, 15.67, 53.87], [0.99, 13.5, 53.75], [3.01, 15.67, 51.81], [0.99, 15.65, 51.78], [3.01, 13.5, 51.82], [0.99, 13.5, 49.8], [3.01, 15.68, 49.66], [0.99, 13.5, 47.19], [3.01, 15.67, 47.06], [0.99, 13.5, 45.07], [3.01, 13.5, 45.07], [0.99, 15.67, 45.07], [3.01, 15.67, 43.09], [0.99, 13.5, 42.95], [3.02, 15.69, 40.49], [1.0, 13.4, 40.33], [3.02, 15.56, 38.36], [1.0, 15.71, 38.41], [3.02, 13.49, 38.31], [0.98, 13.53, 36.12], [3.03, 15.57, 36.31]], "relaxed_positions_A": [[1.01, 9.82, 6.61], [3.03, 11.87, 6.83], [3.03, 7.91, 6.88], [3.03, 4.72, 7.77], [1.01, 2.8, 8.43], [1.01, 12.85, 8.8], [1.01, 6.62, 8.85], [1.01, 15.52, 9.0], [3.04, 1.2, 9.36], [1.01, 9.79, 9.39], [3.03, 12.82, 10.76], [1.01, 4.17, 10.89], [3.04, 7.07, 10.9], [3.04, 15.9, 10.91], [3.03, 9.92, 11.42], [3.04, 2.45, 12.04], [1.01, 0.46, 12.17], [1.01, 14.79, 13.03], [1.01, 6.34, 13.12], [1.01, 11.04, 13.13], [3.03, 8.33, 13.93], [3.03, 13.03, 13.93], [3.03, 4.59, 14.02], [3.03, 1.57, 14.83], [1.01, 16.87, 15.01], [1.01, 9.45, 15.61], [1.01, 3.44, 15.88], [1.01, 12.3, 15.99], [3.03, 15.22, 16.1], [1.01, 6.5, 16.22], [3.03, 9.64, 17.58], [1.01, 0.92, 17.7], [3.03, 3.84, 17.81], [3.03, 12.71, 17.92], [3.03, 6.69, 18.19], [3.03, 16.59, 18.78], [1.01, 14.58, 18.97], [1.01, 11.56, 19.78], [1.01, 3.12, 19.87], [1.01, 7.81, 19.87], [3.03, 5.1, 20.67], [3.03, 9.8, 20.68], [3.03, 1.36, 20.77], [3.03, 15.66, 21.58], [1.01, 13.64, 21.76], [1.01, 6.22, 22.35], [1.01, 0.21, 22.62], [1.01, 9.07, 22.73], [3.03, 11.99, 22.85], [1.01, 3.27, 22.97], [3.03, 6.41, 24.32], [1.01, 15.01, 24.44], [3.03, 0.61, 24.56], [3.03, 9.48, 24.67], [3.03, 3.46, 24.93], [3.03, 13.36, 25.53], [1.01, 11.35, 25.71], [1.01, 8.33, 26.52], [1.01, 17.2, 26.61], [1.01, 4.58, 26.62], [3.03, 1.87, 27.42], [3.03, 6.57, 27.42], [3.03, 15.45, 27.51], [3.03, 12.43, 28.35], [1.01, 10.48, 28.44], [1.01, 3.05, 29.03], [1.01, 14.34, 29.56], [1.01, 5.9, 29.58], [3.03, 8.74, 29.56], [1.01, 0.08, 29.57], [3.03, 3.16, 30.92], [1.01, 11.73, 31.16], [3.03, 14.77, 31.43], [3.03, 6.21, 31.61], [3.03, 0.12, 31.42], [3.03, 10.07, 31.9], [1.01, 8.24, 32.79], [1.01, 4.89, 33.32], [1.01, 0.96, 33.32], [3.03, 2.96, 33.82], [3.01, 11.35, 53.82], [1.0, 9.18, 53.7], [3.02, 11.35, 51.75], [1.0, 11.32, 51.73], [3.02, 9.18, 51.77], [1.0, 9.18, 49.74], [3.02, 11.35, 49.6], [1.0, 9.18, 47.14], [3.02, 11.34, 47.01], [1.0, 9.18, 45.02], [3.02, 9.18, 45.02], [1.0, 11.34, 45.02], [3.02, 11.34, 43.04], [1.0, 9.18, 42.9], [3.02, 11.36, 40.41], [1.0, 9.26, 40.3], [3.02, 11.31, 38.22], [1.0, 11.44, 38.28], [3.02, 9.22, 38.3], [1.0, 8.98, 36.16], [3.02, 11.43, 36.16], [3.01, 7.02, 53.82], [1.0, 4.85, 53.7], [3.02, 7.02, 51.75], [1.0, 7.0, 51.73], [3.02, 4.85, 51.77], [1.0, 4.85, 49.74], [3.02, 7.02, 49.6], [1.0, 4.85, 47.14], [3.02, 7.01, 47.01], [1.0, 4.85, 45.02], [3.02, 4.85, 45.02], [1.0, 7.01, 45.02], [3.02, 7.01, 43.04], [1.0, 4.85, 42.9], [3.02, 7.06, 40.49], [1.0, 4.87, 40.29], [3.02, 7.07, 38.38], [1.0, 7.08, 38.39], [3.02, 4.9, 38.34], [1.0, 5.07, 36.43], [3.02, 7.12, 36.32], [3.01, 2.69, 53.82], [1.0, 0.52, 53.7], [3.02, 2.69, 51.75], [1.0, 2.67, 51.73], [3.02, 0.52, 51.77], [1.0, 0.52, 49.74], [3.02, 2.69, 49.6], [1.0, 0.52, 47.14], [3.02, 2.68, 47.01], [1.0, 0.52, 45.02], [3.02, 0.52, 45.02], [1.0, 2.68, 45.02], [3.02, 2.68, 43.04], [1.0, 0.52, 42.9], [3.02, 2.71, 40.35], [1.0, 0.45, 40.27], [3.02, 2.68, 38.29], [1.0, 2.77, 38.13], [3.02, 0.58, 38.22], [1.0, 0.25, 36.33], [3.03, 2.91, 36.02], [3.01, 15.68, 53.82], [1.0, 13.51, 53.7], [3.02, 15.68, 51.75], [1.0, 15.65, 51.73], [3.02, 13.51, 51.77], [1.0, 13.51, 49.74], [3.02, 15.68, 49.6], [1.0, 13.51, 47.14], [3.02, 15.67, 47.01], [1.0, 13.51, 45.02], [3.02, 13.51, 45.02], [1.0, 15.67, 45.02], [3.02, 15.67, 43.04], [1.0, 13.51, 42.9], [3.02, 15.74, 40.45], [1.0, 13.44, 40.28], [3.02, 15.57, 38.31], [1.0, 15.75, 38.38], [3.02, 13.51, 38.3], [1.0, 13.38, 36.17], [3.02, 15.65, 36.28]], "largest_force_eV_per_A": 0.038}, "run_times": ["structure search with the learned potential PET-MAD and D3 (164 atoms): 249 s on 16 vCPUs (AMD EPYC).", "r²SCAN+rVV10 potentials and edges of a bulk crystal in our DFT code, 2 runs (7 to 20 atoms): 6 to 8 s each on 16 vCPUs (AMD EPYC).", "HSE06 band edges of a bulk crystal in our DFT code (20 atoms): 16 s on 60 vCPUs (AMD EPYC).", "HSE06 band edges of a bulk crystal in our DFT code (7 atoms): 9 s on 16 vCPUs (AMD EPYC).", "r²SCAN+rVV10 relaxation of a slab in our DFT code, 3 runs (80 to 164 atoms): 109 to 934 s each on 16 vCPUs (AMD EPYC, Intel Xeon).", "r²SCAN+rVV10 single point of a slab in our DFT code, 3 runs (80 to 164 atoms): 94 to 221 s each on 16 vCPUs (AMD EPYC, Intel Xeon)."]}